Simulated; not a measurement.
{"material": "P-4m2 InGaAs₂(100) [zincblende (110)] on I-43d Th₃P₄(110)", "family": "junctions of semiconductors and insulators", "design": {"substrate": "Th3P4", "film": "InGaAs2", "fit": 1}, "method": "One abrupt interface between two stoichiometric slabs in vacuum, at 0 K, with the film strained to the substrate. Indices are on the axes of each space group's standard setting. Each crystal was relaxed beforehand in r²SCAN+rVV10 in VASP. The learned potential PET-MAD ranked its faces and endings, and with D3 chose the arrangement, and but for magnetic metals and some other magnets set the film's thinning and inner displacements and each slab's far face, which DFT holds as they are. r²SCAN+rVV10 in our DFT code (PAW, 480 eV, dipole correction) relaxed up to 6 Å on each side of the interface, and the same atoms of each slab alone, for up to three pairs of endings. The values are those of the pair with the highest work of separation less the cost of its two cuts, which is the potential's less what the bare slabs gain in DFT. Band edges are those of the unstrained bulk crystals in HSE06, plus any spin–orbit shift from r²SCAN in VASP, lined up by the atoms' potentials in each slab's middle, and followed to the interface along any field there.", "check_against_measurements": {"summary": "The valence offsets were compared with published measurements on 103 pairs, whatever face was measured, and the conduction offsets on 40, many of them derived from measured gaps. They were 0.91 and 0.93 eV off (root mean square). Half of the valence offsets were within 0.38 eV, but 19 missed by over 1 eV, and the worst by 3.9 eV. Sorted afterwards, those with a face that is said to be made neutral by a partly filled plane, or with a warning of a field, did no better than predicting no change, and those with a gap of over 6 eV were about 1.2 eV off. The work and the dipole are unchecked. About a fifth of the library was added after this comparison: most of its magnets, ordered alloys and semimetals, every crystal of over 24 atoms, and those with Pr, Nd or a noble gas.", "properties": {"valence offset": {"bar": "missed, with a mean error in a change of 0.92 eV, against a bar of 0.35 and 1.76 for predicting no change", "least_change_taken_as_resolved": "0.95 eV"}, "conduction offset": {"bar": "missed, with a mean error in a change of 0.70 eV, against a bar of 0.35 and 1.42 for predicting no change", "least_change_taken_as_resolved": "0.95 eV"}}}, "warnings": ["Under this face, InGaAs₂'s ordered cell has planes with unlike shares of In and Ga, where a random alloy's are alike. So its bare levels and the values belong to this ordering and ending, and needn't be the alloy's.", "InGaAs₂ is a small ordered cell, which stands for a crystal whose mixed atoms are usually disordered. Its gap and band edges may differ from a random one's by a few tenths of an eV.", "Nothing tests how far the two crystals would react in time, or whether this interface could be grown. Other faces, endings or oxygen contents can give very different values."], "caution": "Some of these results are doubtful; see the notes after them.", "substrate": {"formula": "Th3P4", "space_group": "I-43d", "lattice_lengths_A": [8.649, 8.649, 8.649], "face": "(110)", "cells_in_the_ending": 1, "outer_planes_before_relaxing": "P, ThP at 0.9 Å, Th at 1.5 Å, ThP at 2.2 Å (the cut goes through a plane of P₂, and leaves it partly filled, with P)", "on_the_relaxed_bare_face": "each element's outermost atom lies at a depth of 0.0 Å for P and 0.8 Å for Th", "hse06_gap_eV": 0.55, "r2scan_rvv10_gap_without_spin_orbit_coupling_eV": 0.49, "spin_orbit_coupling_included": true, "bare_ionisation_energy_eV": 4.96, "bare_electron_affinity_eV": 4.42}, "film": {"formula": "InGaAs2", "space_group": "P-4m2", "lattice_lengths_A": [4.129, 4.129, 5.929], "face": "(100)", "cells_in_the_ending": 1, "outer_planes_before_relaxing": "GaAs, InAs at 2.1 Å", "on_the_relaxed_bare_face": "each element's outermost atom lies at a depth of 0.0 Å for As, 0.7 Å for Ga and 2.2 Å for In", "note": "The lattice lengths are the unstrained crystal's, and the bare levels the strained film's.", "hse06_gap_eV": 0.56, "r2scan_rvv10_gap_without_spin_orbit_coupling_eV": 0.33, "spin_orbit_coupling_included": true, "bare_ionisation_energy_eV": 5.26, "bare_electron_affinity_eV": 4.7}, "fit": "2 cells of InGaAs₂(100) on 1 of Th₃P₄(110), with [01-1] along [1-1-1], in 52.9 Å² and 104 atoms; the film is strained by +4.8% and +3.2% in the plane and −2.0% along its normal", "values": {"valence_offset_eV": 0.12, "conduction_offset_eV": 0.13, "work_of_separation_J_per_m2": 1.3, "shortest_distance_across_A": 2.3, "interface_dipole_eV": 0.42, "alignment": "between types I and II, as the two valence edges are nearly level"}, "standard_errors": {}, "definitions": {"valence_offset_eV": "The film's valence edge less the substrate's.", "conduction_offset_eV": "The film's conduction edge less the substrate's.", "work_of_separation_J_per_m2": "The energy to part the interface into two relaxed slabs, with the film still strained.", "shortest_distance_across_A": "The shortest distance between an atom of the substrate and one of the film.", "interface_dipole_eV": "How far joining raises the film's levels against the substrate's, from where a common vacuum level puts them."}, "search": ["the learned potential PET-MAD, with D3's dispersion, relaxed 48 placings of 2 pairs of endings, and has a work of separation of 1.29 J/m² for this one", "Th₃P₄ ends, before relaxing and in one cell of its face, in P, ThP at 0.9 Å, Th at 1.5 Å, ThP at 2.2 Å (the cut goes through a plane of P₂, and leaves it partly filled, with P)", "InGaAs₂ ends, before relaxing and in one cell of its face, in GaAs, InAs at 2.1 Å", "InGaAs₂'s indices are on its ordered cell's axes, and its (100) is the (110) face of its parent zincblende"], "other_endings": ["in the same DFT with InGaAs₂ ending in InAs, GaAs at 2.1 Å, which ranks 0.05 J/m² behind: valence offset +0.17 eV, conduction offset +0.18 eV, dipole +0.26 eV and work of separation 1.25 J/m², with a bare ionisation energy of 5.05 eV for InGaAs₂ and As–P nearest across (its joined cell's furthest atom, of In, moved 0.48 Å)"], "bonding": "shortest distance across 2.30 Å (As–P, the film's atom first); contacts within 1.17 times their covalent radii and 0.7 Å of both atoms' shortest: As–P 1.9 per nm² at 2.30 Å, Ga–P 1.9 per nm² at 2.46 Å, As–Th 3.8 per nm² at 2.86–3.16 Å, Ga–Th 3.8 per nm² at 3.09–3.71 Å", "structure": {"cell_A": [[7.491, 0.0, 0.0], [-2.497, 7.062, 0.0], [0.0, 0.0, 61.44]], "symbols": "P Th P Th P Th P P Th P Th P Th P P Th P Th P Th P P Th P Th P Th P P Th P Th P Th P P Th P Th P Th P P Th P Th P Th P P Th P Th P Th P In As Ga As In As Ga As In As Ga As In As Ga As In As Ga As In As Ga As In As Ga As In As Ga As In As Ga As In As Ga As In As Ga As In As Ga As", "substrate_atoms": 56, "positions_from_the_learned_potential_A": [[0.76, 3.3, 6.79], [-0.4, 5.73, 7.64], [4.13, 0.65, 7.66], [6.73, 1.59, 8.35], [4.27, 5.62, 8.59], [2.9, 3.06, 8.79], [0.38, 4.24, 9.84], [1.59, 0.66, 9.78], [1.91, 6.64, 10.53], [5.28, 2.33, 10.68], [5.57, 5.28, 11.22], [2.86, 4.05, 11.8], [0.6, 2.22, 12.04], [0.07, 7.06, 12.77], [6.32, 0.0, 12.77], [4.37, 2.21, 13.54], [-0.86, 4.08, 13.73], [1.87, 5.3, 14.3], [1.64, 2.32, 14.87], [-1.87, 6.62, 15.07], [5.39, 0.66, 15.83], [4.14, 4.19, 15.83], [-0.62, 3.09, 16.6], [0.39, 5.85, 16.79], [3.12, 1.77, 17.36], [0.39, 0.55, 17.93], [3.12, 5.74, 18.13], [5.07, 3.53, 18.89], [1.32, 3.53, 18.89], [-0.62, 5.74, 19.65], [4.14, 0.55, 19.85], [-0.62, 1.77, 20.42], [4.14, 5.85, 20.99], [3.12, 3.09, 21.18], [0.39, 4.19, 21.95], [1.64, 0.66, 21.95], [1.87, 6.62, 22.71], [5.39, 2.32, 22.91], [-1.87, 5.3, 23.48], [2.89, 4.08, 24.05], [0.62, 2.21, 24.24], [2.57, 0.0, 25.01], [6.32, 0.0, 25.01], [4.35, 2.21, 25.75], [-0.88, 4.06, 25.96], [1.85, 5.29, 26.5], [1.61, 2.32, 27.19], [-1.83, 6.65, 27.27], [5.36, 0.76, 28.02], [4.11, 4.18, 27.97], [-0.69, 3.15, 28.94], [0.4, 5.82, 28.95], [3.05, 1.66, 29.67], [0.38, 0.71, 30.35], [3.24, 5.85, 30.09], [4.86, 3.6, 30.91], [4.84, 4.59, 54.03], [-0.01, 0.07, 54.65], [6.45, 0.81, 52.53], [-0.9, 3.36, 52.51], [5.19, 4.35, 50.44], [-2.37, 7.05, 50.46], [6.46, 0.8, 48.43], [-0.91, 3.37, 48.43], [5.19, 4.33, 46.41], [-2.35, 7.02, 46.41], [6.46, 0.8, 44.39], [-0.91, 3.37, 44.39], [5.19, 4.33, 42.37], [-2.35, 7.02, 42.37], [6.46, 0.8, 40.34], [-0.91, 3.37, 40.35], [5.19, 4.33, 38.32], [-2.35, 7.02, 38.32], [6.47, 0.8, 36.32], [-0.92, 3.35, 36.31], [5.03, 4.39, 34.43], [-2.25, 7.02, 34.35], [6.56, 0.92, 32.43], [-0.95, 3.38, 32.47], [2.35, 1.05, 54.03], [2.49, 3.6, 54.65], [1.46, 4.34, 52.53], [1.6, 6.89, 52.51], [2.69, 0.82, 50.44], [2.63, 3.51, 50.46], [1.46, 4.34, 48.43], [1.59, 6.9, 48.43], [2.69, 0.8, 46.41], [2.64, 3.49, 46.41], [1.46, 4.34, 44.39], [1.59, 6.9, 44.39], [2.69, 0.8, 42.37], [2.64, 3.49, 42.37], [1.46, 4.34, 40.34], [1.59, 6.9, 40.35], [2.69, 0.8, 38.32], [2.64, 3.49, 38.32], [1.44, 4.32, 36.29], [1.62, 6.88, 36.28], [2.78, 0.85, 34.27], [2.53, 3.51, 34.2], [1.47, 4.11, 31.92], [4.16, 0.04, 32.13]], "relaxed_positions_A": [[0.76, 3.3, 6.79], [-0.4, 5.73, 7.64], [4.13, 0.65, 7.66], [6.73, 1.59, 8.35], [4.27, 5.62, 8.59], [2.9, 3.06, 8.79], [0.38, 4.24, 9.84], [1.59, 0.66, 9.78], [1.91, 6.64, 10.53], [5.28, 2.33, 10.68], [5.57, 5.28, 11.22], [2.86, 4.05, 11.8], [0.6, 2.22, 12.04], [0.07, 7.06, 12.77], [6.32, 0.0, 12.77], [4.37, 2.21, 13.54], [-0.86, 4.08, 13.73], [1.87, 5.3, 14.3], [1.64, 2.32, 14.87], [-1.87, 6.62, 15.07], [5.39, 0.66, 15.83], [4.14, 4.19, 15.83], [-0.62, 3.09, 16.6], [0.39, 5.85, 16.79], [3.12, 1.77, 17.36], [0.39, 0.55, 17.93], [3.12, 5.74, 18.13], [5.07, 3.53, 18.89], [1.32, 3.53, 18.89], [-0.62, 5.74, 19.65], [4.14, 0.55, 19.85], [-0.62, 1.77, 20.42], [4.14, 5.85, 20.99], [3.12, 3.09, 21.18], [0.39, 4.19, 21.95], [1.64, 0.66, 21.95], [1.87, 6.62, 22.71], [5.39, 2.32, 22.91], [-1.87, 5.3, 23.48], [2.89, 4.08, 24.05], [0.62, 2.21, 24.24], [2.57, 0.0, 25.01], [6.32, 0.0, 25.01], [4.36, 2.21, 25.78], [-0.86, 4.07, 25.97], [1.87, 5.29, 26.51], [1.63, 2.31, 27.19], [-1.82, 6.63, 27.28], [5.36, 0.72, 28.04], [4.12, 4.17, 28.03], [-0.69, 3.15, 28.9], [0.42, 5.82, 28.95], [3.06, 1.67, 29.7], [0.39, 0.74, 30.41], [3.24, 5.85, 30.15], [4.87, 3.57, 30.92], [4.83, 4.61, 54.08], [-0.02, 0.1, 54.7], [6.44, 0.84, 52.58], [-0.91, 3.39, 52.56], [5.18, 4.38, 50.49], [-2.38, 7.07, 50.51], [6.45, 0.83, 48.48], [-0.91, 3.39, 48.48], [5.18, 4.36, 46.46], [-2.36, 7.05, 46.46], [6.45, 0.83, 44.44], [-0.91, 3.39, 44.44], [5.18, 4.36, 42.42], [-2.36, 7.05, 42.41], [6.45, 0.83, 40.39], [-0.91, 3.39, 40.39], [5.18, 4.36, 38.37], [-2.36, 7.05, 38.37], [6.46, 0.84, 36.37], [-0.94, 3.38, 36.37], [5.01, 4.41, 34.47], [-2.26, 7.05, 34.42], [6.58, 0.97, 32.48], [-1.0, 3.41, 32.55], [2.34, 1.08, 54.08], [2.48, 3.63, 54.7], [1.45, 4.37, 52.58], [1.59, 6.92, 52.56], [2.68, 0.85, 50.49], [2.62, 3.54, 50.51], [1.46, 4.36, 48.48], [1.58, 6.93, 48.48], [2.68, 0.83, 46.46], [2.64, 3.52, 46.46], [1.46, 4.36, 44.44], [1.58, 6.93, 44.44], [2.68, 0.83, 42.42], [2.64, 3.52, 42.41], [1.46, 4.36, 40.39], [1.58, 6.93, 40.39], [2.68, 0.83, 38.37], [2.64, 3.52, 38.37], [1.43, 4.34, 36.32], [1.6, 6.91, 36.34], [2.77, 0.87, 34.31], [2.5, 3.54, 34.23], [1.41, 4.12, 31.94], [4.18, 0.07, 32.19]], "largest_force_eV_per_A": 0.042}, "notes_on_the_results": {"warnings": ["Th₃P₄'s bare levels, and so the dipole, are those of its partly filled plane, and may be far from a real surface's. So may the line-up, where the crystals hardly bond."]}, "run_times": ["structure search with the learned potential PET-MAD and D3 (104 atoms): 182 s on 16 vCPUs (AMD EPYC).", "r²SCAN+rVV10 potentials and edges of a bulk crystal in our DFT code, 2 runs (4 to 14 atoms): 6 to 12 s each on 16 vCPUs (AMD EPYC).", "HSE06 band edges of a bulk crystal in our DFT code, 2 runs (4 to 14 atoms): 7 to 38 s each on 16 vCPUs (AMD EPYC).", "r²SCAN+rVV10 relaxation of a slab in our DFT code, 5 runs (48 to 104 atoms): 44 to 157 s each on 16 vCPUs (AMD EPYC).", "r²SCAN+rVV10 single point of a slab in our DFT code, 5 runs (48 to 104 atoms): 42 to 244 s each on 16 vCPUs (AMD EPYC, Intel Xeon)."]}